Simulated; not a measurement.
{"formula": "SrGa2Cl8", "space_group": "P2/c", "property": "effective masses", "method": {"name": "r²SCAN+rVV10 without spin–orbit coupling or phonons, as the bare bands' conductivity masses, averaged over each edge's carriers at 300 K", "program": "The DFT code and BoltzTraP2 26.3.1", "known_error": "We have no test on bands as narrow as its holes', whose masses depend strongly on the functional, and whose real carriers often hop as small polarons, while in our tests the electrons' masses of 12 semiconductors were 8% off HSE06's."}, "notes": ["The layers lie in the bc plane.", "A carrier's mass is the harmonic mean over directions.", "The distance to the next band is the least at one k-point, among the states within 0.1 eV of the edge.", "The remaining notes are on the crystal's structure and ground state.", "The gap of a halide in r²SCAN+rVV10 is typically 25 to 35% too narrow, by our tests."], "structure": {"cell": {"a": 6.696, "b": 6.976, "c": 12.892, "beta": 92.33}, "sites": [["Sr", "2e", 0, 0.1748, 0.25], ["Ga", "4g", 0.18, 0.2536, 0.9131], ["Cl", "4g", 0.1289, 0.1637, 0.6197], ["Cl", "4g", 0.231, 0.3357, 0.0755], ["Cl", "4g", 0.2694, 0.4964, 0.3242], ["Cl", "4g", 0.3534, 0.002, 0.8695]], "relaxed_in": "r²SCAN+rVV10", "starting_structure": "a guess, made by putting other elements into another crystal's structure, and relaxing or resizing it with learned potentials"}, "values": {"electron_mass_mₑ": 0.6, "electron_masses_by_direction_mₑ": {"along c": 0.45, "along b": 0.52, "normal to the bc plane": 1.2}, "electron_mass_within_layers_mₑ": 0.48, "electron_density_of_states_mass_mₑ": 0.62, "effective_density_of_conduction_states_at_300_K_per_cm3": 1.2e+19, "conduction_bottom_at": "Γ", "distance_to_the_next_conduction_band_eV": 0.49, "hole_mass_mₑ": 5.1, "hole_masses_by_direction_mₑ": {"along b": 2.9, "at 10° from the normal to the ab plane": 6.7, "at 10° from a": 11}, "hole_mass_within_layers_mₑ": 4.1, "hole_density_of_states_mass_mₑ": 4.8, "effective_density_of_valence_states_at_300_K_per_cm3": 2.6e+20, "valence_top_at": "Γ", "distance_to_the_next_valence_band_eV": 0.0}, "ground_state": {"method": "r²SCAN+rVV10", "program": "dft", "energy_above_hull_meV_per_atom": 0, "magnetic_order": "none"}, "run_times": {"this_property": ["r²SCAN+rVV10 single point with band energies, 6 runs (22 atoms, 18 k-points): from 9 s (bands at 5 k-points) to 58 s (bands at 232 k-points) on 16 vCPUs (Intel Xeon), summing to 4.1 min.", "BoltzTraP2, band interpolation and Boltzmann transport (22 atoms, 16 bands, 417 irreducible k-points): 19 s on 4 vCPUs (AMD EPYC).", "Together these used 67 vCPU-minutes."]}}